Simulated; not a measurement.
{"series": "The size of Cr on a site of In in crystals with a gap, at the charge 0", "what_changes": "the host", "about": "These values are gathered from the members' own records, and the series may have further members that aren't given here. A pair of members is compared in the methods that have both. The methods disagree on it if two put it in opposite orders, each by more than any stated margin, and it's otherwise too close to tell if one is within that margin. Signs are counted likewise. A percentage is null where the mean size is within the margin. Agreement between methods doesn't show that they're right.", "quantities": [{"quantity": "the relaxation volume, in Å³", "methods_and_checks": ["Plane-wave PAW DFT, from supercells' stresses, with each method on its own lattice. Against measurements, and as a share of their mean size, HSE06 missed the volumes of 12 dopants in Si, Ge, GaAs and diamond by 20% on average, the pressure shifts of 16 levels in Si, Ge, GaAs and InP by 19%, and the traceless dipoles of 6 defects in Si and diamond by 26%, with every clear sign right. Most of those levels' shifts are largely the band's own. No other host was checked, and so no oxide or nitride."], "members": [{"member": "bixbyite In2O3", "HSE06": -8.5, "DD-r²SCAN": -8.0, "r²SCAN": -8.5}, {"member": "zinc-blende InP", "HSE06": -11.1, "DD-r²SCAN": -11.2, "r²SCAN": -12.4}], "agreement": {"margin": 0.7, "all methods": {"on_each_member's_sign": {"agree": 2, "disagree": 0}, "on_each_pair's_order": {"agree": 1, "disagree": 0}}, "DD-r²SCAN against HSE06": {"on_each_member's_sign": {"agree": 2, "disagree": 0}, "on_each_pair's_order": {"agree": 1, "disagree": 0}, "mean_difference": 0.2, "mean_absolute_difference_as_percent_of_the_mean_size": 3.1, "mean_absolute_difference_in_changes_between_members_as_percent_of_their_mean_size": 23.1}, "r²SCAN against HSE06": {"on_each_member's_sign": {"agree": 2, "disagree": 0}, "on_each_pair's_order": {"agree": 1, "disagree": 0}, "mean_difference": -0.65, "mean_absolute_difference_as_percent_of_the_mean_size": 6.6, "mean_absolute_difference_in_changes_between_members_as_percent_of_their_mean_size": 50.0}}}]}